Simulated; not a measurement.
{"formula": "Sr6CuRu2O12", "space_group": "C2/m", "property": "phonon spectrum", "method": {"name": "harmonic phonons by finite displacements in r²SCAN", "program": "The DFT code for the forces and phonopy 4.13 for the interpolation, with our own scripts for the force constants and sums", "known_error": "In our tests of r²SCAN on magnetic insulators, mostly with a U, the highest optical frequency at Γ, without any longitudinal shift, was typically 1% from the measured one and at worst 35% (17 crystals), and the entropy, which lacks the spins' part, up to 22% too low (4)."}, "notes": ["The force constants are from frozen waves at 6 distinct wavevectors, on a superlattice that is at least 11 Å across.", "The LO–TO splitting is from Born charges and ε∞ found by perturbation theory with PBEsol+U, on the crystal as relaxed in PBEsol+U, with a U of 7 eV on Cu and 3.5 eV on Ru, so the longitudinal modes and the highest frequency are less sure than the rest.", "The optical frequencies at Γ are without the shift of the longitudinal modes.", "The sums over the modes are given whether or not the crystal survives to each temperature, and leave out anharmonicity, thermal expansion and the spins' part.", "An instability between the calculated wavevectors could be missed, as could a weak one to a uniform strain.", "The Debye temperature is that of a Debye spectrum with the same mean frequency, and can lie far from the usual one, which rests on the sound waves.", "The dispersion's lines are in the reciprocal axes of the conventional cell, and run from Γ up to the wave that doubles the primitive cell. A point with * is interpolated, which is least sure for the lowest branches, and can make a real mode imaginary. At ζ = 0 the longitudinal modes have their shift for that direction.", "Wavevectors q are in the reciprocal axes of the conventional cell.", "The remaining notes are on the crystal's structure and ground state.", "r²SCAN can choose the wrong magnetic order, or give one to a crystal that really has none."], "caution": "The crystal's structure or ground state is in some doubt; see the notes after the results.", "structure": {"cell": {"a": 16.701, "b": 5.567, "c": 6.819, "beta": 114.04}, "sites": [["Sr", "4i", 0.113, 0, 0.709], ["Sr", "4i", 0.2083, 0, 0.2877], ["Sr", "4i", 0.4522, 0, 0.7166], ["Cu", "2a", 0, 0, 0], ["Ru", "4i", 0.3334, 0, 0.0013], ["O", "4e", 0.25, 0.25, 0], ["O", "4i", 0.0536, 0, 0.3208], ["O", "4i", 0.2791, 0, 0.6807], ["O", "4i", 0.3854, 0, 0.3205], ["O", "8j", 0.0873, 0.2601, -0.0005]], "relaxed_in": "r²SCAN", "starting_structure": "a guess, made by putting other elements into another crystal's structure, and relaxing or resizing it with learned potentials"}, "values": {"has_imaginary_modes": false, "highest_frequency_cm-1": 767, "optical_frequencies_at_gamma_cm-1": [71, 84, 94, 94, 100, 106, 108, 110, 112, 120, 130, 135, 143, 148, 149, 153, 156, 157, 163, 170, 181, 189, 196, 197, 203, 207, 218, 218, 234, 235, 242, 253, 255, 256, 293, 294, 305, 324, 341, 350, 356, 361, 365, 371, 383, 391, 403, 412, 446, 461, 503, 525, 527, 556, 570, 628, 651, 672, 743, 761], "highest_longitudinal_frequency_at_gamma_cm-1": 763, "frequencies_at_zone_boundary_cm-1": {"q = (1, 0, 0)": [39, 57, 63, 70, 72, 85, 98, 103, 104, 105, 108, 113, 117, 123, 124, 139, 143, 143, 145, 152, 157, 171, 175, 181, 195, 202, 205, 206, 209, 211, 216, 218, 235, 257, 263, 273, 277, 282, 302, 321, 323, 333, 353, 363, 364, 371, 372, 388, 400, 406, 421, 451, 466, 505, 511, 513, 552, 564, 655, 665, 730, 740, 767], "q = (1, 0, 1/2)": [49, 60, 80, 81, 83, 84, 99, 102, 103, 107, 108, 112, 128, 129, 136, 141, 145, 145, 148, 153, 157, 170, 174, 176, 181, 183, 189, 194, 202, 212, 213, 230, 235, 251, 255, 273, 281, 282, 302, 322, 328, 330, 352, 353, 362, 374, 382, 384, 396, 409, 417, 442, 467, 505, 525, 536, 559, 580, 655, 665, 729, 733, 764], "q = (0, 0, 1/2)": [69, 70, 75, 84, 89, 94, 94, 96, 100, 101, 111, 122, 129, 134, 134, 141, 144, 151, 156, 163, 165, 168, 169, 176, 178, 181, 192, 194, 209, 217, 222, 224, 230, 232, 244, 266, 272, 285, 304, 305, 327, 337, 351, 359, 361, 368, 372, 374, 405, 409, 413, 461, 464, 514, 529, 556, 605, 612, 628, 651, 672, 743, 761], "q = (1/2, 1/2, 0)": [76, 86, 86, 88, 96, 98, 106, 106, 108, 112, 113, 120, 126, 130, 136, 140, 142, 149, 153, 156, 163, 170, 172, 186, 196, 206, 206, 214, 220, 223, 225, 242, 244, 249, 259, 282, 286, 290, 302, 314, 323, 331, 349, 352, 358, 379, 381, 392, 400, 403, 409, 458, 463, 505, 521, 533, 547, 563, 642, 676, 722, 741, 747], "q = (1/2, 1/2, 1/2)": [78, 81, 86, 96, 97, 102, 105, 106, 111, 116, 122, 123, 132, 134, 136, 139, 143, 149, 149, 161, 163, 165, 175, 183, 185, 192, 205, 212, 212, 218, 220, 241, 247, 248, 255, 278, 294, 295, 301, 312, 319, 333, 342, 353, 354, 388, 392, 394, 398, 402, 405, 442, 474, 518, 533, 539, 554, 563, 641, 676, 721, 740, 747]}, "dispersion_cm-1": {"(ζ, 0, 0)": {"ζ = 0": [0, 0, 0, 71, 84, 94, 94, 100, 106, 108, 110, 112, 121, 130, 143, 148, 149, 151, 156, 157, 162, 163, 172, 181, 189, 196, 199, 203, 210, 218, 219, 234, 235, 242, 253, 256, 262, 293, 305, 322, 324, 341, 350, 361, 365, 369, 382, 383, 400, 412, 415, 446, 473, 507, 525, 532, 556, 570, 628, 672, 730, 743, 763], "ζ = 1/2*": [24, 37, 64, 67, 75, 86, 91, 101, 106, 108, 110, 114, 116, 128, 135, 141, 143, 146, 157, 160, 162, 165, 166, 182, 186, 198, 204, 207, 210, 215, 218, 228, 235, 250, 259, 259, 270, 287, 313, 313, 324, 339, 351, 361, 365, 369, 376, 388, 399, 409, 418, 448, 470, 508, 518, 528, 543, 567, 644, 670, 730, 741, 765], "ζ = 1": [39, 57, 63, 70, 72, 85, 98, 103, 104, 105, 108, 113, 117, 123, 124, 139, 143, 143, 145, 152, 157, 171, 175, 181, 195, 202, 205, 206, 209, 211, 216, 218, 235, 257, 263, 273, 277, 282, 302, 321, 323, 333, 353, 363, 364, 371, 372, 388, 400, 406, 421, 451, 466, 505, 511, 513, 552, 564, 655, 665, 730, 740, 767]}, "(0, ζ, 0)": {"ζ = 0": [0, 0, 0, 71, 84, 94, 94, 104, 106, 108, 110, 112, 120, 135, 135, 143, 149, 149, 153, 157, 163, 170, 175, 181, 189, 197, 201, 203, 207, 218, 218, 234, 235, 242, 255, 256, 273, 294, 305, 312, 324, 341, 350, 356, 363, 371, 383, 391, 403, 408, 412, 446, 461, 503, 525, 527, 556, 570, 651, 671, 733, 743, 761], "ζ = 1/2*": [79, 81, 83, 87, 96, 99, 106, 107, 110, 112, 114, 118, 123, 129, 137, 144, 146, 149, 152, 157, 167, 172, 172, 178, 195, 206, 207, 211, 219, 223, 230, 242, 247, 249, 260, 277, 287, 290, 301, 316, 324, 331, 347, 351, 359, 378, 385, 389, 401, 402, 410, 461, 462, 504, 521, 531, 547, 561, 647, 672, 722, 738, 750], "ζ = 1": [39, 57, 63, 70, 72, 85, 98, 103, 104, 105, 108, 113, 117, 123, 124, 139, 143, 143, 145, 152, 157, 171, 175, 181, 195, 202, 205, 206, 209, 211, 216, 218, 235, 257, 263, 273, 277, 282, 302, 321, 323, 333, 353, 363, 364, 371, 372, 388, 400, 406, 421, 451, 466, 505, 511, 513, 552, 564, 655, 665, 730, 740, 767]}, "(0, 0, ζ)": {"ζ = 0": [0, 0, 0, 71, 84, 94, 94, 100, 106, 108, 110, 112, 121, 130, 135, 143, 148, 149, 153, 156, 157, 163, 172, 181, 189, 196, 203, 207, 215, 218, 220, 234, 235, 242, 253, 255, 256, 293, 294, 305, 324, 341, 350, 357, 361, 365, 380, 383, 402, 412, 418, 446, 478, 525, 525, 556, 570, 628, 635, 651, 672, 743, 761], "ζ = 1/4*": [43, 44, 72, 84, 84, 93, 94, 99, 102, 105, 107, 113, 121, 131, 132, 137, 141, 146, 155, 156, 161, 168, 178, 180, 189, 190, 197, 206, 209, 218, 225, 227, 230, 231, 245, 263, 268, 288, 302, 305, 326, 343, 346, 359, 363, 366, 369, 385, 401, 412, 416, 451, 474, 515, 530, 556, 581, 628, 630, 651, 672, 743, 761], "ζ = 1/2": [69, 70, 75, 84, 89, 94, 94, 96, 100, 101, 111, 122, 129, 134, 134, 141, 144, 151, 156, 163, 165, 168, 169, 176, 178, 181, 192, 194, 209, 217, 222, 224, 230, 232, 244, 266, 272, 285, 304, 305, 327, 337, 351, 359, 361, 368, 372, 374, 405, 409, 413, 461, 464, 514, 529, 556, 605, 612, 628, 651, 672, 743, 761]}}, "density_of_states": {"bin_width_cm-1": 40, "percent_of_modes": [0, 4, 14, 13, 11, 10, 6, 6, 7, 7, 4, 3, 2, 4, 2, 1, 2, 0, 4, 0]}, "mean_frequency_cm-1": 287, "mean_frequency_by_element_cm-1": {"Sr": 134, "Cu": 209, "Ru": 268, "O": 372}, "debye_temperature_of_the_mean_frequency_K": 550, "widest_gap_cm-1": 20, "branch_groups": [{"branches": 51, "range_cm-1": [0, 421], "kinetic_energy_percent": {"O": 49, "Sr": 35, "Ru": 10}}, {"branches": 2, "range_cm-1": [440, 479], "kinetic_energy_percent": {"O": 94}}, {"branches": 10, "range_cm-1": [499, 767], "kinetic_energy_percent": {"O": 93}}], "zero_point_energy_meV_per_atom": 53.3, "vibrational_free_energy_meV_per_atom": {"50 K": 53, "100 K": 51, "200 K": 38, "298 K": 17, "600 K": -86, "1000 K": -279}, "vibrational_entropy_J_per_K_mol_atoms": {"50 K": 1.8, "100 K": 6.9, "200 K": 16.7, "298 K": 24.4, "600 K": 40.1, "1000 K": 52.4}, "isochoric_heat_capacity_J_per_K_mol_atoms": {"50 K": 4.3, "100 K": 10.6, "200 K": 17.6, "298 K": 20.7, "600 K": 23.7, "1000 K": 24.5}, "isochoric_specific_heat_at_298_K_J_per_g_K": 0.443, "mean_on_site_force_constant_N_per_m": {"Sr": 108, "Cu": 185, "Ru": 575, "O": 161}, "rms_displacement_along_one_axis_at_298_K_Å": {"Sr": 0.084, "Cu": 0.068, "Ru": 0.06, "O": 0.1}, "rms_displacement_along_one_axis_at_0_K_Å": {"Sr": 0.041, "Cu": 0.038, "Ru": 0.03, "O": 0.062}, "rms_displacement_by_axis_at_298_K_Å": {"Sr": {"a": 0.091, "b": 0.092, "c": 0.072}, "Cu": {"a": 0.067, "b": 0.07, "c": 0.068}, "Ru": {"a": 0.057, "b": 0.061, "c": 0.06}, "O": {"a": 0.102, "b": 0.103, "c": 0.095}}}, "ground_state": {"method": "r²SCAN", "program": "dft", "energy_above_hull_meV_per_atom": 0, "magnetic_order": "antiferromagnetic"}, "notes_on_the_results": {"notes": ["The zone's boundary is listed only where a wave doubles the cell. The softest mode there has 39% of its kinetic energy on Sr, 32% on Ru and 29% on O, and moves the atoms mostly along b. O moves furthest.", "The forces are those of its calculated antiferromagnetic order at 0 K.", "The remaining notes are on the crystal's structure and ground state.", "Without a U, the gap in r²SCAN of a compound with moments on an open d shell can be several times too narrow.", "The ground state leaves out spin–orbit coupling, which is strong on Ru, and can change or remove the moments, and with them the order and any gap."]}, "run_times": {"this_property": ["r²SCAN single point, 173 runs (spin-polarised): from 2.2 min (42 atoms, 96 k-points) to 12 min (84 atoms, 48 k-points) on 16 vCPUs, summing to 17 h.", "PBEsol+U single point, 3 runs (42 atoms, spin-polarised): from 10 s (24 k-points) to 39 s (100 k-points) on 16 vCPUs (Intel Xeon), summing to 68 s.", "PBEsol+U search for the lowest filling of the orbitals (42 atoms, 9 k-points, spin-polarised, light settings): 3.8 min on 4 vCPUs (Intel Xeon).", "PBEsol+U relaxation (42 atoms, 24 k-points, spin-polarised, 6 steps): 32 s on 16 vCPUs (Intel Xeon).", "PBEsol+U single point with band energies, 2 runs (42 atoms, 100 k-points, spin-polarised): 71 s (bands at 10 k-points) and 1.8 min (bands at 63 k-points) on 16 vCPUs (Intel Xeon).", "PBEsol+U DFPT permittivity and Born charges with their ground state (42 atoms, 36 k-points, further k-points of its own for the field's response, spin-polarised): 5.1 min on 16 vCPUs (Intel Xeon).", "phonopy, phonon spectrum and thermal properties from given force constants (21 atoms): 25 s on 4 vCPUs (Intel Xeon).", "phonopy, phonon density of states from given force constants (21 atoms): 10 s on 4 vCPUs (Intel Xeon).", "phonopy, phonon dispersion from given force constants (21 atoms): 2 s on 4 vCPUs (Intel Xeon).", "Together these used 267 vCPU-hours."]}}